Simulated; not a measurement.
{"reaction": "WCl6 + SiCl2 → W(SiCl3)Cl5", "what": "Insertion in the gas: SiCl2 inserts into the W–Cl bond.", "about": "One reaction of two uncharged molecules in the gas. The first is a precursor for atomic layer or chemical vapour deposition, a fragment of one or the product of its earlier exchanges, and the other a co-reactant, etchant, by-product or radical that it may meet. Such reactions run where doses overlap, and are only analogues of those on a surface. The reaction was listed by rule, so the same pair may react faster in another way, and its molecules may never have been made. Each is taken as a monomer, though some, such as BH3 and many of Al's, dimerise. Formulas show which atoms are joined, and no multiple bonds.", "method": {"program": "PySCF 2.15.1, in Gaussian basis sets with density fitting. Elements beyond Kr have scalar-relativistic core potentials, and lighter ones no relativity.", "search": "The learned potential OrbMol-v2 searched each molecule's shapes, conformers and spins. It sought the path from random guesses with the bonds half made, and by drawing the free molecules together, and followed each saddle down on both sides. Isomers of one complex are taken to interconvert freely.", "structures": "The lowest few forms of each molecule and the lowest path's saddles were relaxed in ωB97X-D3(BJ), in def2-TZVP with def2-SVP on C and H. So were that path's intermediates, and the reactants' complex and the deepest one where the potential binds them by over 34 kJ/mol, in one whole spin. That functional also gave the harmonic vibrations (by finite differences), the dipoles, the Mayer bond orders and the Hirshfeld charges, whose free atoms are spherical, spin-restricted Hartree–Fock ones."}, "no_result": "No minimum was found in which W(SiCl3)Cl5 stays as it's written. In ωB97X-D3(BJ) the lowest of its 2 starts relaxed to a form in which a new Cl–Si bond has formed. So no path was sought.", "run_times": ["search over shapes, conformers and spins, with the learned potential OrbMol-v2, 3 runs (3 to 10 atoms): 10 to 40 s each on 4 vCPUs (AMD EPYC).", "ωB97X-D3(BJ) relaxations and vibrations, and single points in four functionals, in PySCF (7 atoms): 543 s on 8 vCPUs (AMD EPYC).", "ωB97X-D3(BJ) relaxations and vibrations, and single points in four functionals, in PySCF (3 atoms): 74 s on 4 vCPUs (AMD EPYC).", "ωB97X-D3(BJ) relaxations and vibrations, and single points in four functionals, in PySCF (10 atoms): 1,001 s on 16 vCPUs (AMD EPYC)."]}